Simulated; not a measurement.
{"formula": "Cu4Ga3AlSe8", "space_group": "P1", "property": "quasiparticle band gap", "method": {"name": "G₀W₀ from r²SCAN with the DFT code's correction for the incomplete basis, without phonons or spin–orbit coupling, but for the values that name the coupling", "program": "The DFT code, with the basis correction from", "known_error": "In our tests on 40 compounds of Cu, G₀W₀ from r²SCAN with the basis correction and the self-energy's diagonal alone missed 26 measured band gaps by 0.3 eV on average (by 14% in the median) and by 0.8 at worst, and was too wide in 6 and too narrow in 20. It lay from 0.19 eV below to 0.78 eV above the 14 measured optical gaps, which excitons can lower, and differed from them by 7% in the median. Spin–orbit coupling was included in those tests."}, "notes": ["Whether the gap is direct is left open, since the calculated cell is nearly 2 copies of a smaller one, whose bands it folds together.", "For the gap with spin–orbit coupling, each band edge is moved as the coupling moves it in r²SCAN."], "values": {"band_gap_eV": 1.59, "gap_type": null, "least_direct_gap_eV": null, "numerical_error_eV": 0.25, "quasiparticle_weight_at_valence_top": 0.71, "quasiparticle_weight_at_conduction_bottom": 0.78, "gap_between_the_same_states_in_r²SCAN_eV": 0.77, "gap_between_the_same_states_with_bare_exchange_eV": 9.3, "band_gap_with_spin_orbit_eV": 1.57}, "structure": {"cell": {"a": 5.605, "b": 6.813, "c": 10.452, "alpha": 89.42, "beta": 74.45, "gamma": 65.71}, "sites": [["Cu", "1a", 0, 0, 0], ["Cu", "1a", 0.1232, 0.1251, 0.6245], ["Cu", "1a", 0.4986, 0.4992, 0.4999], ["Cu", "1a", 0.6257, 0.624, 0.1252], ["Ga", "1a", 0.3736, 0.3749, 0.8749], ["Ga", "1a", 0.7487, 0.7499, 0.7501], ["Ga", "1a", 0.8751, 0.8743, 0.3748], ["Al", "1a", 0.2499, 0.2493, 0.2497], ["Se", "1a", 0.0655, 0.812, 0.5624], ["Se", "1a", 0.1893, 0.9377, 0.1865], ["Se", "1a", 0.3076, 0.0626, 0.812], ["Se", "1a", 0.435, 0.1882, 0.4369], ["Se", "1a", 0.5621, 0.3117, 0.0637], ["Se", "1a", 0.688, 0.4356, 0.6857], ["Se", "1a", 0.8131, 0.5594, 0.3124], ["Se", "1a", 0.9346, 0.6895, 0.9395]], "relaxed_in": "r²SCAN", "starting_structure": "a guess, made by putting other elements into another crystal's structure, and relaxing or resizing it with learned potentials"}, "ground_state": {"method": "r²SCAN", "program": "dft", "energy_above_hull_meV_per_atom": 1, "band_gap_eV": 0.77, "magnetic_order": "none"}, "notes_on_the_results": {"notes": ["On 48 k-points, with the screening and the empty bands cut off at 100 eV, G₀W₀'s gap is an unconverged 1.18 eV between the final edge states. Extrapolating the mesh, from 18 and 48 points, changes that by +0.05 eV. The DFT code's own correction for the incomplete basis, taken from two further runs on 18 k-points, one without it and one with it and with the program's own choice of bands and screening cutoff, changes it by +0.37 eV. The numerical error is about ±0.25 eV, mostly from the basis. The basis's share of that error isn't measured for this crystal, but is taken as 40% of the correction, and at least 0.25 eV.", "The compact d levels of Cu converge very slowly with the basis in GW, so where they form a band edge, the gap rests on the DFT code's correction for that basis, and may be off by a few tenths of an eV.", "As is usual, this G₀W₀ takes only the self-energy's diagonal, and linearises the quasiparticle equation. The weights Z are from the runs without the basis correction.", "The DFT code gives the quasiparticle levels and their correction for the basis, and our own scripts extrapolate them in k-points and interpolate them onto a denser mesh of k-points."]}, "run_times": {"this_property": ["G₀W₀@r²SCAN quasiparticle energies with their ground state, 2 runs (16 atoms, 914 bands, 100 eV screening cutoff): 24 s (8 k-points) and 65 s (18 k-points) on 16 vCPUs.", "G₀W₀@r²SCAN quasiparticle energies with their ground state (16 atoms, 48 k-points, 914 bands, 100 eV screening cutoff): 2.7 min on 60 vCPUs (Intel Xeon).", "r²SCAN single point with band energies, 2 runs (16 atoms, 80 k-points): 19 s (bands at 20 k-points) and 21 s (bands at 11 k-points) on 16 vCPUs (AMD EPYC).", "G₀W₀@r²SCAN quasiparticle energies without the basis correction, with their ground state (16 atoms, 18 k-points, 914 bands, 100 eV screening cutoff): 14 min on 4 vCPUs (Intel Xeon).", "G₀W₀@r²SCAN quasiparticle energies with the basis correction, with their ground state (16 atoms, 18 k-points, 589 bands, 101 eV screening cutoff): 13 min on 4 vCPUs (Intel Xeon).", "r²SCAN+SOC single point with band energies (16 atoms, 60 k-points, with a search for the band edges over many further k-points): 57 s on 16 vCPUs (AMD EPYC).", "Together these used 5.3 vCPU-hours."]}}